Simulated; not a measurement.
{"series": "Pairs of a vacancy of Mg with a defect on a site of Mg in rock-salt MgO, at the charge 0", "what_changes": "the partner", "about": "These values are gathered from the members' own records, and the series may have further members that aren't given here. A pair of members is compared in the methods that have both. The methods disagree on it if two put it in opposite orders, each by more than any stated margin, and it's otherwise too close to tell if one is within that margin. Signs are counted likewise. A percentage is null where the mean size is within the margin. Agreement between methods doesn't show that they're right.", "quantities": [{"quantity": "the relaxation volume, in Å³", "methods_and_checks": ["Plane-wave PAW DFT, from supercells' stresses, with each method on its own lattice. Against measurements, and as a share of their mean size, HSE06 missed the volumes of 12 dopants in Si, Ge, GaAs and diamond by 20% on average, the pressure shifts of 16 levels in Si, Ge, GaAs and InP by 19%, and the traceless dipoles of 6 defects in Si and diamond by 26%, with every clear sign right. Most of those levels' shifts are largely the band's own. No other host was checked, and so no oxide or nitride."], "members": [{"member": "B on a site of Mg", "HSE06": 1.5, "DD-r²SCAN": 1.3, "HSEsol": 0.8}, {"member": "Ga on a site of Mg", "HSE06": -0.1, "DD-r²SCAN": 0.0, "HSEsol": -0.5}, {"member": "Li on a site of Mg", "HSE06": 4.6, "DD-r²SCAN": 4.2, "r²SCAN": 3.7, "HSEsol": 3.9}, {"member": "Na on a site of Mg", "HSE06": 7.6, "DD-r²SCAN": 7.8, "r²SCAN": 5.7}, {"member": "Sc on a site of Mg", "HSE06": 4.9, "DD-r²SCAN": 5.4, "HSEsol": 4.5}, {"member": "Ti on a site of Mg", "HSE06": 0.9, "DD-r²SCAN": 1.0, "r²SCAN": 0.8}]}]}